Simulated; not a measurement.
{"material": "P6₃mc ZnO(11-20) on I-42d AgAlTe₂(101)", "family": "junctions of semiconductors and insulators", "design": {"substrate": "AgAlTe2", "film": "ZnO", "fit": 1}, "method": "One abrupt interface between two stoichiometric slabs in vacuum, at 0 K, with the film strained to the substrate. Indices are on the axes of each space group's standard setting. Each crystal was relaxed beforehand in r²SCAN+rVV10 in VASP. The learned potential PET-MAD ranked its faces and endings, and with D3 chose the arrangement, and but for magnetic metals and some other magnets set the film's thinning and inner displacements and each slab's far face, which DFT holds as they are. r²SCAN+rVV10 in our DFT code (PAW, 480 eV, dipole correction) relaxed up to 6 Å on each side of the interface, and the same atoms of each slab alone, for up to three pairs of endings. The values are those of the pair with the highest work of separation less the cost of its two cuts, which is the potential's less what the bare slabs gain in DFT. Band edges are those of the unstrained bulk crystals in HSE06, plus any spin–orbit shift from r²SCAN in VASP, lined up by the atoms' potentials in each slab's middle, and followed to the interface along any field there.", "check_against_measurements": {"summary": "The valence offsets were compared with published measurements on 103 pairs, whatever face was measured, and the conduction offsets on 40, many of them derived from measured gaps. They were 0.91 and 0.93 eV off (root mean square). Half of the valence offsets were within 0.38 eV, but 19 missed by over 1 eV, and the worst by 3.9 eV. Sorted afterwards, those with a face that is said to be made neutral by a partly filled plane, or with a warning of a field, did no better than predicting no change, and those with a gap of over 6 eV were about 1.2 eV off. The work and the dipole are unchecked. About a fifth of the library was added after this comparison: most of its magnets, ordered alloys and semimetals, every crystal of over 24 atoms, and those with Pr, Nd or a noble gas.", "properties": {"valence offset": {"bar": "missed, with a mean error in a change of 0.92 eV, against a bar of 0.35 and 1.76 for predicting no change", "least_change_taken_as_resolved": "0.95 eV"}, "conduction offset": {"bar": "missed, with a mean error in a change of 0.70 eV, against a bar of 0.35 and 1.42 for predicting no change", "least_change_taken_as_resolved": "0.95 eV"}}}, "known_limit": "Our DFT code often warns that a k-mesh, which is shifted off Γ, lacks the crystal's symmetry. For 107 bulk crystals with that warning, the HSE06 gaps were within 0.1 eV of VASP's. Its effect on the slabs is untested.", "warnings": ["Nothing tests how far the two crystals would react in time, or whether this interface could be grown. Other faces, endings or oxygen contents can give very different values."], "substrate": {"formula": "AgAlTe2", "space_group": "I-42d", "lattice_lengths_A": [6.338, 6.338, 12.03], "face": "(101)", "cells_in_the_ending": 1, "outer_planes_before_relaxing": "Te, Al at 0.6 Å, Te at 1.3 Å, Al at 2.0 Å", "on_the_relaxed_bare_face": "each element's outermost atom lies at a depth of 0.0 Å for Te, 1.3 Å for Al and 3.2 Å for Ag", "hse06_gap_eV": 1.96, "r2scan_rvv10_gap_without_spin_orbit_coupling_eV": 1.71, "spin_orbit_coupling_included": true, "bare_ionisation_energy_eV": 5.55, "bare_electron_affinity_eV": 3.59}, "film": {"formula": "ZnO", "space_group": "P6_3mc", "lattice_lengths_A": [3.232, 3.232, 5.202], "face": "(11-20)", "cells_in_the_ending": 1, "outer_planes_before_relaxing": "Zn₂O₂, Zn₂O₂ at 1.6 Å", "on_the_relaxed_bare_face": "each element's outermost atom lies at a depth of 0.0 Å for O and 0.2 Å for Zn", "note": "The lattice lengths are the unstrained crystal's, and the bare levels the strained film's.", "hse06_gap_eV": 2.52, "r2scan_rvv10_gap_without_spin_orbit_coupling_eV": 1.19, "spin_orbit_coupling_included": true, "bare_ionisation_energy_eV": 7.15, "bare_electron_affinity_eV": 4.63}, "fit": "3 cells of ZnO(11-20) on 2 of AgAlTe₂(101), with [1-10-1] along [11-1], in 86.2 Å² and 232 atoms; the film is strained by +3.0% and −4.2% in the plane and +0.5% along its normal", "values": {"valence_offset_eV": -1.93, "conduction_offset_eV": -1.37, "work_of_separation_J_per_m2": 1.05, "shortest_distance_across_A": 1.76, "interface_dipole_eV": -0.33, "alignment": "staggered (type II), with the lower conduction edge in ZnO and the higher valence edge in AgAlTe₂"}, "standard_errors": {}, "definitions": {"valence_offset_eV": "The film's valence edge less the substrate's.", "conduction_offset_eV": "The film's conduction edge less the substrate's.", "work_of_separation_J_per_m2": "The energy to part the interface into two relaxed slabs, with the film still strained.", "shortest_distance_across_A": "The shortest distance between an atom of the substrate and one of the film.", "interface_dipole_eV": "How far joining raises the film's levels against the substrate's, from where a common vacuum level puts them."}, "search": ["the learned potential PET-MAD, with D3's dispersion, relaxed 32 placings of 2 pairs of endings, and has a work of separation of 0.99 J/m² for this one", "AgAlTe₂ ends, before relaxing and in one cell of its face, in Te, Al at 0.6 Å, Te at 1.3 Å, Al at 2.0 Å", "ZnO ends, before relaxing and in one cell of its face, in Zn₂O₂, Zn₂O₂ at 1.6 Å"], "other_endings": ["in the same DFT with AgAlTe₂ ending in Ag, Te at 0.7 Å, Ag at 1.4 Å, Te at 2.2 Å, which ranks 0.47 J/m² behind: valence offset −1.27 eV, conduction offset −0.71 eV, dipole +0.44 eV and work of separation 0.58 J/m², with a bare ionisation energy of 5.44 eV for AgAlTe₂ and O–Ag nearest across (its joined cell's furthest atom, of Ag, moved 1.22 Å; less sure, for a rearranged joined cell and a rearranged bare slab)"], "bonding": "shortest distance across 1.76 Å (O–Al, the film's atom first); contacts within 1.17 times their covalent radii and 0.7 Å of both atoms' shortest: O–Al 3.5 per nm² at 1.76–1.85 Å, Zn–Te 4.6 per nm² at 2.49–2.70 Å", "structure": {"cell_A": [[-3.169, 6.799, 0.0], [-9.507, -6.799, 0.0], [0.0, 0.0, 57.6]], "symbols": "Ag Te Ag Te Al Te Al Te Ag Te Ag Te Al Te Al Te Ag Te Ag Te Al Te Al Te Ag Te Ag Te Al Te Al Te Ag Te Ag Te Al Te Al Te Ag Te Ag Te Al Te Al Te Ag Te Ag Te Al Te Al Te Ag Te Ag Te Al Te Al Te Zn Zn O O Zn Zn O O Zn Zn O O Zn Zn O O Zn Zn O O Zn Zn O O Zn Zn O O Zn Zn O O Zn Zn O O Zn Zn O O Zn Zn O O Zn Zn O O Zn Zn O O Zn Zn O O Zn Zn O O Zn Zn O O Zn Zn O O Zn Zn O O Zn Zn O O Zn Zn O O Zn Zn O O Zn Zn O O Zn Zn O O Zn Zn O O Zn Zn O O Zn Zn O O Zn Zn O O Zn Zn O O Zn Zn O O Zn Zn O O Zn Zn O O Zn Zn O O Zn Zn O O Zn Zn O O Zn Zn O O Zn Zn O O Zn Zn O O Zn Zn O O Zn Zn O O Zn Zn O O Zn Zn O O Zn Zn O O", "substrate_atoms": 64, "positions_from_the_learned_potential_A": [[-9.74, -4.37, 7.78], [-2.22, 3.92, 6.96], [-9.89, -1.52, 8.43], [-4.59, 1.1, 8.89], [-3.08, 3.26, 9.31], [-7.75, -1.51, 10.13], [-9.49, -6.19, 10.81], [-1.57, 2.61, 11.38], [-9.51, -2.06, 12.21], [-4.88, 0.01, 12.91], [-3.17, 2.07, 13.61], [-7.92, -2.6, 14.43], [-3.17, 6.21, 15.02], [-1.46, 1.48, 15.72], [-9.51, -3.25, 16.42], [-11.09, -1.24, 17.0], [-3.17, 0.89, 17.82], [-4.88, 2.96, 18.52], [-3.17, 5.03, 19.22], [-1.58, 0.36, 20.04], [-9.51, -4.43, 20.62], [-10.96, -2.36, 21.32], [-9.51, -0.29, 22.02], [-4.75, 1.72, 22.61], [-3.15, 3.82, 23.5], [-7.9, -0.79, 24.03], [-9.53, -5.74, 24.79], [-1.5, 3.21, 25.65], [-9.45, -1.56, 25.96], [-4.35, 0.91, 27.02], [-2.43, 2.99, 28.17], [-7.98, -2.29, 27.96], [-6.57, 2.42, 7.78], [-5.39, -2.88, 6.96], [-3.55, -1.52, 8.43], [-10.93, 1.1, 8.89], [-6.25, -3.53, 9.31], [-4.58, 5.29, 10.13], [-6.32, 0.61, 10.81], [-7.91, 2.61, 11.38], [-3.17, -2.06, 12.21], [-11.22, 0.01, 12.91], [-9.51, 2.07, 13.61], [-4.75, 4.2, 14.43], [-6.34, -0.59, 15.02], [-7.79, 1.48, 15.72], [-6.34, 3.55, 16.42], [-4.75, -1.24, 17.0], [-9.51, 0.89, 17.82], [-8.05, -3.84, 18.52], [-6.34, -1.77, 19.22], [-7.92, 0.36, 20.04], [-6.34, 2.37, 20.62], [-4.62, -2.36, 21.32], [-3.17, -0.29, 22.02], [-7.92, -5.08, 22.61], [-6.27, -3.01, 23.51], [-1.79, -0.95, 24.08], [-6.24, 1.32, 24.97], [-7.94, 3.31, 25.81], [-3.26, -1.34, 26.25], [-10.97, 0.36, 26.92], [-6.5, -4.33, 27.61], [-4.33, 4.93, 27.63], [-7.6, -4.87, 50.38], [-5.78, 2.52, 50.39], [-6.05, -2.11, 50.64], [-6.8, 0.97, 50.63], [-7.9, 0.85, 49.05], [-5.37, -2.98, 49.05], [-6.6, 3.58, 48.99], [-9.43, 2.06, 48.99], [-7.37, -4.84, 47.36], [-5.92, 2.7, 47.36], [-6.08, -2.1, 47.4], [-6.79, 0.93, 47.39], [-7.88, 0.84, 45.76], [-5.4, -2.95, 45.77], [-6.62, 3.58, 45.77], [-9.42, 2.06, 45.76], [-7.35, -4.83, 44.14], [-5.92, 2.72, 44.14], [-6.09, -2.08, 44.14], [-6.78, 0.93, 44.14], [-7.88, 0.84, 42.52], [-5.4, -2.95, 42.52], [-6.62, 3.58, 42.52], [-9.42, 2.06, 42.52], [-7.35, -4.83, 40.89], [-5.92, 2.72, 40.89], [-6.09, -2.08, 40.89], [-6.78, 0.93, 40.89], [-7.88, 0.84, 39.27], [-5.4, -2.95, 39.27], [-6.62, 3.58, 39.27], [-9.42, 2.06, 39.27], [-7.35, -4.83, 37.65], [-5.92, 2.72, 37.65], [-6.09, -2.08, 37.65], [-6.78, 0.93, 37.65], [-7.88, 0.84, 36.02], [-5.4, -2.95, 36.02], [-6.62, 3.58, 36.02], [-9.42, 2.06, 36.02], [-7.36, -4.88, 34.4], [-5.89, 2.7, 34.45], [-6.12, -2.1, 34.42], [-6.76, 0.93, 34.43], [-7.94, 0.74, 32.89], [-5.39, -3.05, 32.87], [-6.6, 3.59, 32.84], [-9.44, 1.99, 32.73], [-7.31, -4.83, 31.07], [-5.82, 2.61, 31.36], [-6.25, -2.16, 31.34], [-6.68, 0.85, 31.4], [-7.79, 1.23, 29.84], [-5.25, -2.65, 29.78], [-6.79, 3.09, 29.72], [-9.38, 2.36, 29.35], [-5.49, -0.34, 50.38], [-0.5, 0.26, 50.39], [-3.93, 2.43, 50.64], [-4.69, 5.5, 50.63], [-2.62, -1.42, 49.05], [-3.26, 1.56, 49.05], [-1.32, 1.32, 48.99], [-4.15, -0.2, 48.99], [-5.26, -0.3, 47.36], [-0.63, 0.44, 47.36], [-3.97, 2.43, 47.4], [-4.68, 5.46, 47.39], [-2.6, -1.43, 45.76], [-3.28, 1.58, 45.77], [-1.34, 1.32, 45.77], [-4.14, -0.2, 45.76], [-5.24, -0.3, 44.14], [-0.64, 0.45, 44.14], [-3.98, 2.45, 44.14], [-4.66, 5.46, 44.14], [-2.6, -1.43, 42.52], [-3.28, 1.58, 42.52], [-1.34, 1.32, 42.52], [-4.14, -0.2, 42.52], [-5.24, -0.3, 40.89], [-0.64, 0.45, 40.89], [-3.98, 2.45, 40.89], [-4.66, 5.46, 40.89], [-2.6, -1.43, 39.27], [-3.28, 1.58, 39.27], [-1.34, 1.32, 39.27], [-4.14, -0.2, 39.27], [-5.24, -0.3, 37.65], [-0.64, 0.45, 37.65], [-3.98, 2.45, 37.65], [-4.66, 5.46, 37.65], [-2.6, -1.43, 36.02], [-3.28, 1.58, 36.02], [-1.34, 1.32, 36.02], [-4.14, -0.2, 36.02], [-5.26, -0.32, 34.46], [-0.66, 0.48, 34.37], [-3.94, 2.47, 34.38], [-4.62, 5.47, 34.42], [-2.54, -1.44, 32.8], [-3.25, 1.58, 32.79], [-1.32, 1.3, 32.66], [-4.05, -0.21, 32.93], [-5.28, -0.44, 31.47], [-0.77, 0.45, 30.99], [-3.92, 2.3, 31.03], [-4.59, 5.39, 31.16], [-5.76, 4.81, 29.66], [-3.58, 0.96, 29.6], [-1.65, 1.69, 29.2], [-4.15, -0.85, 29.92], [-3.37, 4.19, 50.38], [-7.9, -2.01, 50.39], [-11.33, 0.16, 50.64], [-8.91, -3.56, 50.63], [-10.02, -3.69, 49.05], [-10.66, -0.71, 49.05], [-8.72, -0.95, 48.99], [-2.04, 4.33, 48.99], [-3.14, 4.23, 47.36], [-8.03, -1.83, 47.36], [-11.36, 0.16, 47.4], [-8.9, -3.61, 47.39], [-9.99, -3.7, 45.76], [-10.68, -0.68, 45.77], [-8.73, -0.95, 45.77], [-2.02, 4.33, 45.76], [-3.13, 4.23, 44.14], [-8.04, -1.82, 44.14], [-11.37, 0.18, 44.14], [-8.89, -3.6, 44.14], [-9.99, -3.7, 42.52], [-10.68, -0.68, 42.52], [-8.73, -0.95, 42.52], [-2.02, 4.33, 42.52], [-3.13, 4.23, 40.89], [-8.04, -1.82, 40.89], [-11.37, 0.18, 40.89], [-8.89, -3.6, 40.89], [-9.99, -3.7, 39.27], [-10.68, -0.68, 39.27], [-8.73, -0.95, 39.27], [-2.02, 4.33, 39.27], [-3.13, 4.23, 37.65], [-8.04, -1.82, 37.65], [-11.37, 0.18, 37.65], [-8.89, -3.6, 37.65], [-9.99, -3.7, 36.02], [-10.68, -0.68, 36.02], [-8.73, -0.95, 36.02], [-2.02, 4.33, 36.02], [-3.08, 4.27, 34.37], [-8.07, -1.87, 34.43], [-11.4, 0.15, 34.36], [-8.9, -3.66, 34.39], [-9.98, -3.69, 32.76], [-10.78, -0.64, 32.66], [-8.86, -0.99, 32.88], [-2.03, 4.31, 32.68], [-3.07, 4.12, 31.04], [-8.13, -1.67, 31.17], [-11.51, 0.25, 30.98], [-8.83, -3.58, 31.17], [-9.73, -3.65, 29.52], [-10.68, -0.62, 29.42], [-8.87, -0.36, 29.97], [-11.4, -2.51, 29.37]], "relaxed_positions_A": [[-9.74, -4.37, 7.78], [-2.22, 3.92, 6.96], [-9.89, -1.52, 8.43], [-4.59, 1.1, 8.89], [-3.08, 3.26, 9.31], [-7.75, -1.51, 10.13], [-9.49, -6.19, 10.81], [-1.57, 2.61, 11.38], [-9.51, -2.06, 12.21], [-4.88, 0.01, 12.91], [-3.17, 2.07, 13.61], [-7.92, -2.6, 14.43], [-3.17, 6.21, 15.02], [-1.46, 1.48, 15.72], [-9.51, -3.25, 16.42], [-11.09, -1.24, 17.0], [-3.17, 0.89, 17.82], [-4.88, 2.96, 18.52], [-3.17, 5.03, 19.22], [-1.58, 0.36, 20.04], [-9.51, -4.43, 20.62], [-10.96, -2.36, 21.32], [-9.51, -0.29, 22.02], [-4.75, 1.72, 22.61], [-3.13, 3.81, 23.5], [-7.9, -0.81, 24.03], [-9.54, -5.75, 24.76], [-1.5, 3.19, 25.67], [-9.46, -1.56, 25.95], [-4.39, 0.92, 27.04], [-2.43, 2.98, 28.19], [-7.97, -2.25, 27.96], [-6.57, 2.42, 7.78], [-5.39, -2.88, 6.96], [-3.55, -1.52, 8.43], [-10.93, 1.1, 8.89], [-6.25, -3.53, 9.31], [-4.58, 5.29, 10.13], [-6.32, 0.61, 10.81], [-7.91, 2.61, 11.38], [-3.17, -2.06, 12.21], [-11.22, 0.01, 12.91], [-9.51, 2.07, 13.61], [-4.75, 4.2, 14.43], [-6.34, -0.59, 15.02], [-7.79, 1.48, 15.72], [-6.34, 3.55, 16.42], [-4.75, -1.24, 17.0], [-9.51, 0.89, 17.82], [-8.05, -3.84, 18.52], [-6.34, -1.77, 19.22], [-7.92, 0.36, 20.04], [-6.34, 2.37, 20.62], [-4.62, -2.36, 21.32], [-3.17, -0.29, 22.02], [-7.92, -5.08, 22.61], [-6.25, -3.02, 23.51], [-1.79, -0.96, 24.09], [-6.24, 1.31, 24.94], [-7.92, 3.31, 25.81], [-3.25, -1.34, 26.27], [-10.98, 0.37, 26.92], [-6.5, -4.31, 27.61], [-4.31, 4.96, 27.66], [-7.61, -4.89, 50.38], [-5.8, 2.5, 50.39], [-6.06, -2.13, 50.64], [-6.81, 0.95, 50.63], [-7.92, 0.83, 49.06], [-5.39, -3.0, 49.05], [-6.62, 3.56, 49.0], [-9.45, 2.04, 49.0], [-7.39, -4.86, 47.36], [-5.93, 2.68, 47.37], [-6.1, -2.12, 47.4], [-6.81, 0.91, 47.4], [-7.9, 0.81, 45.77], [-5.41, -2.97, 45.77], [-6.63, 3.56, 45.77], [-9.43, 2.04, 45.77], [-7.37, -4.85, 44.14], [-5.94, 2.7, 44.14], [-6.11, -2.1, 44.14], [-6.79, 0.91, 44.14], [-7.9, 0.81, 42.52], [-5.41, -2.97, 42.52], [-6.63, 3.56, 42.52], [-9.43, 2.04, 42.52], [-7.37, -4.85, 40.9], [-5.94, 2.7, 40.9], [-6.11, -2.1, 40.9], [-6.79, 0.91, 40.9], [-7.9, 0.81, 39.27], [-5.41, -2.97, 39.27], [-6.63, 3.56, 39.27], [-9.43, 2.04, 39.27], [-7.37, -4.85, 37.65], [-5.94, 2.7, 37.65], [-6.11, -2.1, 37.65], [-6.79, 0.91, 37.65], [-7.9, 0.81, 36.02], [-5.41, -2.97, 36.02], [-6.63, 3.56, 36.02], [-9.43, 2.04, 36.02], [-7.37, -4.9, 34.39], [-5.9, 2.69, 34.44], [-6.14, -2.12, 34.42], [-6.77, 0.92, 34.44], [-7.96, 0.73, 32.89], [-5.41, -3.06, 32.87], [-6.62, 3.6, 32.85], [-9.46, 1.98, 32.73], [-7.31, -4.84, 31.04], [-5.82, 2.61, 31.38], [-6.25, -2.15, 31.35], [-6.67, 0.86, 31.43], [-7.78, 1.24, 29.85], [-5.25, -2.65, 29.78], [-6.79, 3.09, 29.74], [-9.37, 2.38, 29.34], [-5.5, -0.36, 50.38], [-0.52, 0.24, 50.39], [-3.95, 2.41, 50.64], [-4.7, 5.48, 50.63], [-2.64, -1.44, 49.06], [-3.28, 1.54, 49.05], [-1.34, 1.3, 49.0], [-4.17, -0.22, 49.0], [-5.27, -0.32, 47.36], [-0.65, 0.42, 47.37], [-3.99, 2.41, 47.4], [-4.69, 5.44, 47.4], [-2.61, -1.45, 45.77], [-3.3, 1.56, 45.77], [-1.35, 1.3, 45.77], [-4.15, -0.22, 45.77], [-5.25, -0.32, 44.14], [-0.66, 0.43, 44.14], [-3.99, 2.43, 44.14], [-4.68, 5.44, 44.14], [-2.61, -1.45, 42.52], [-3.3, 1.56, 42.52], [-1.35, 1.3, 42.52], [-4.15, -0.22, 42.52], [-5.25, -0.32, 40.9], [-0.66, 0.43, 40.9], [-3.99, 2.43, 40.9], [-4.68, 5.44, 40.9], [-2.61, -1.45, 39.27], [-3.3, 1.56, 39.27], [-1.35, 1.3, 39.27], [-4.15, -0.22, 39.27], [-5.25, -0.32, 37.65], [-0.66, 0.43, 37.65], [-3.99, 2.43, 37.65], [-4.68, 5.44, 37.65], [-2.61, -1.45, 36.02], [-3.3, 1.56, 36.02], [-1.35, 1.3, 36.02], [-4.15, -0.22, 36.02], [-5.28, -0.34, 34.45], [-0.67, 0.47, 34.36], [-3.95, 2.46, 34.38], [-4.64, 5.46, 34.43], [-2.54, -1.44, 32.8], [-3.25, 1.58, 32.78], [-1.32, 1.29, 32.65], [-4.05, -0.2, 32.94], [-5.28, -0.44, 31.47], [-0.8, 0.47, 30.92], [-3.92, 2.31, 31.03], [-4.59, 5.39, 31.18], [-5.76, 4.81, 29.67], [-3.61, 0.96, 29.59], [-1.64, 1.69, 29.25], [-4.16, -0.85, 29.92], [-3.39, 4.17, 50.38], [-7.91, -2.03, 50.39], [-11.35, 0.14, 50.64], [-8.93, -3.58, 50.63], [-10.03, -3.71, 49.06], [-10.67, -0.73, 49.05], [-8.73, -0.97, 49.0], [-2.05, 4.31, 49.0], [-3.16, 4.21, 47.36], [-8.05, -1.85, 47.37], [-11.38, 0.14, 47.4], [-8.92, -3.63, 47.4], [-10.01, -3.72, 45.77], [-10.69, -0.7, 45.77], [-8.75, -0.97, 45.77], [-2.04, 4.31, 45.77], [-3.14, 4.21, 44.14], [-8.05, -1.84, 44.14], [-11.39, 0.16, 44.14], [-8.91, -3.62, 44.14], [-10.01, -3.72, 42.52], [-10.69, -0.7, 42.52], [-8.75, -0.97, 42.52], [-2.04, 4.31, 42.52], [-3.14, 4.21, 40.9], [-8.05, -1.84, 40.9], [-11.39, 0.16, 40.9], [-8.91, -3.62, 40.9], [-10.01, -3.72, 39.27], [-10.69, -0.7, 39.27], [-8.75, -0.97, 39.27], [-2.04, 4.31, 39.27], [-3.14, 4.21, 37.65], [-8.05, -1.84, 37.65], [-11.39, 0.16, 37.65], [-8.91, -3.62, 37.65], [-10.01, -3.72, 36.02], [-10.69, -0.7, 36.02], [-8.75, -0.97, 36.02], [-2.04, 4.31, 36.02], [-3.09, 4.26, 34.36], [-8.09, -1.89, 34.42], [-11.41, 0.13, 34.36], [-8.92, -3.68, 34.39], [-9.99, -3.71, 32.75], [-10.79, -0.64, 32.64], [-8.87, -1.0, 32.89], [-2.04, 4.3, 32.68], [-3.07, 4.14, 31.02], [-8.14, -1.67, 31.17], [-11.53, 0.25, 30.98], [-8.82, -3.58, 31.18], [-9.69, -3.63, 29.51], [-10.68, -0.62, 29.41], [-8.88, -0.32, 30.02], [-11.37, -2.52, 29.38]], "largest_force_eV_per_A": 0.049}, "run_times": ["structure search with the learned potential PET-MAD and D3 (232 atoms): 505 s on 16 vCPUs (AMD EPYC).", "r²SCAN+rVV10 potentials and edges of a bulk crystal in our DFT code, 2 runs (4 to 8 atoms): 4 to 5 s each on 16 vCPUs (AMD EPYC).", "HSE06 band edges of a bulk crystal in our DFT code, 2 runs (4 to 8 atoms): 13 to 17 s each on 16 vCPUs (AMD EPYC, Intel Xeon).", "r²SCAN+rVV10 relaxation of a slab in our DFT code, 5 runs (64 to 232 atoms): 25 to 498 s each on 16 vCPUs (AMD EPYC).", "r²SCAN+rVV10 single point of a slab in our DFT code, 5 runs (64 to 232 atoms): 44 to 683 s each on 16 vCPUs (AMD EPYC, Intel Xeon)."]}